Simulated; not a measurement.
{"material": "Fm-3m KCl(100) on Pnma Mg₂SiO₄(010)", "family": "junctions of semiconductors and insulators", "design": {"substrate": "Mg2SiO4", "film": "KCl", "fit": 1}, "method": "One abrupt interface between two stoichiometric slabs in vacuum, at 0 K, with the film strained to the substrate. Indices are on the axes of each space group's standard setting. Each crystal was relaxed beforehand in r²SCAN+rVV10 in VASP. The learned potential PET-MAD ranked its faces and endings, and with D3 chose the arrangement, and but for magnetic metals and some other magnets set the film's thinning and inner displacements and each slab's far face, which DFT holds as they are. r²SCAN+rVV10 in our DFT code (PAW, 480 eV, dipole correction) relaxed up to 6 Å on each side of the interface, and the same atoms of each slab alone, for up to three pairs of endings. The values are those of the pair with the highest work of separation less the cost of its two cuts, which is the potential's less what the bare slabs gain in DFT. Band edges are those of the unstrained bulk crystals in HSE06, plus any spin–orbit shift from r²SCAN in VASP, lined up by the atoms' potentials in each slab's middle, and followed to the interface along any field there.", "check_against_measurements": {"summary": "The valence offsets were compared with published measurements on 103 pairs, whatever face was measured, and the conduction offsets on 40, many of them derived from measured gaps. They were 0.91 and 0.93 eV off (root mean square). Half of the valence offsets were within 0.38 eV, but 19 missed by over 1 eV, and the worst by 3.9 eV. Sorted afterwards, those with a face that is said to be made neutral by a partly filled plane, or with a warning of a field, did no better than predicting no change, and those with a gap of over 6 eV were about 1.2 eV off. The work and the dipole are unchecked. About a fifth of the library was added after this comparison: most of its magnets, ordered alloys and semimetals, every crystal of over 24 atoms, and those with Pr, Nd or a noble gas.", "properties": {"valence offset": {"bar": "missed, with a mean error in a change of 0.92 eV, against a bar of 0.35 and 1.76 for predicting no change", "least_change_taken_as_resolved": "0.95 eV"}, "conduction offset": {"bar": "missed, with a mean error in a change of 0.70 eV, against a bar of 0.35 and 1.42 for predicting no change", "least_change_taken_as_resolved": "0.95 eV"}}}, "known_limit": "Our DFT code often warns that a k-mesh, which is shifted off Γ, lacks the crystal's symmetry. For 107 bulk crystals with that warning, the HSE06 gaps were within 0.1 eV of VASP's. Its effect on the slabs is untested.", "warnings": ["Only those faces of Mg₂SiO₄ that have small cells were tried, so it may have one of lower energy.", "Nothing tests how far the two crystals would react in time, or whether this interface could be grown. Other faces, endings or oxygen contents can give very different values."], "caution": "Some of these results are doubtful; see the notes after them.", "substrate": {"formula": "Mg2SiO4", "space_group": "Pnma", "lattice_lengths_A": [10.116, 5.941, 4.739], "face": "(010)", "cells_in_the_ending": 1, "outer_planes_before_relaxing": "MgO₂, Mg₂Si₂O₄ at 1.5 Å, Mg₂O₂ at 2.9 Å (the cut goes through a plane of Mg₂O₄, and leaves it partly filled, with MgO₂)", "on_the_relaxed_bare_face": "each element's outermost atom lies at a depth of 0.0 Å for O, 0.2 Å for Mg and 1.3 Å for Si", "hse06_gap_eV": 6.78, "r2scan_rvv10_gap_without_spin_orbit_coupling_eV": 5.67, "spin_orbit_coupling_included": false, "bare_ionisation_energy_eV": 7.77, "bare_electron_affinity_eV": 0.99}, "film": {"formula": "KCl", "space_group": "Fm-3m", "lattice_lengths_A": [6.24, 6.24, 6.24], "face": "(100)", "cells_in_the_ending": 1, "outer_planes_before_relaxing": "KCl, KCl at 3.1 Å", "on_the_relaxed_bare_face": "each element's outermost atom lies at a depth of 0.0 Å for Cl and 0.0 Å for K", "note": "The lattice lengths are the unstrained crystal's, and the bare levels the strained film's.", "hse06_gap_eV": 6.59, "r2scan_rvv10_gap_without_spin_orbit_coupling_eV": 5.81, "spin_orbit_coupling_included": false, "bare_ionisation_energy_eV": 7.11, "bare_electron_affinity_eV": 0.52}, "fit": "5 cells of KCl(100) on 2 of Mg₂SiO₄(010), with [031] along [001], in 95.9 Å² and 256 atoms; the film is strained by +2.5% and −3.9% in the plane and +0.4% along its normal", "values": {"valence_offset_eV": 0.48, "conduction_offset_eV": 0.29, "work_of_separation_J_per_m2": 0.87, "shortest_distance_across_A": 2.31, "interface_dipole_eV": -0.18, "alignment": "staggered (type II), with the lower conduction edge in Mg₂SiO₄ and the higher valence edge in KCl"}, "standard_errors": {}, "definitions": {"valence_offset_eV": "The film's valence edge less the substrate's.", "conduction_offset_eV": "The film's conduction edge less the substrate's.", "work_of_separation_J_per_m2": "The energy to part the interface into two relaxed slabs, with the film still strained.", "shortest_distance_across_A": "The shortest distance between an atom of the substrate and one of the film.", "interface_dipole_eV": "How far joining raises the film's levels against the substrate's, from where a common vacuum level puts them."}, "search": ["the learned potential PET-MAD, with D3's dispersion, relaxed 32 placings, and has a work of separation of 0.89 J/m² for this one", "Mg₂SiO₄ ends, before relaxing and in one cell of its face, in MgO₂, Mg₂Si₂O₄ at 1.5 Å, Mg₂O₂ at 2.9 Å (the cut goes through a plane of Mg₂O₄, and leaves it partly filled, with MgO₂)", "KCl ends, before relaxing and in one cell of its face, in KCl, KCl at 3.1 Å"], "other_endings": [], "bonding": "shortest distance across 2.31 Å (Cl–Mg, the film's atom first); contacts within 1.17 times their covalent radii and 0.7 Å of both atoms' shortest: Cl–Mg 3.1 per nm² at 2.31–2.37 Å, K–O 9.4 per nm² at 2.64–3.13 Å, K–Si 1.0 per nm² at 3.33 Å", "structure": {"cell_A": [[9.479, 0.0, 0.0], [0.0, 10.116, 0.0], [0.0, 0.0, 51.84]], "symbols": "Mg O O Mg Mg Si Si O O O O O O Mg Mg O O Mg Mg Si Si O O O O O O Mg Mg O O Mg Mg Si Si O O O O O O Mg Mg O O Mg Mg Si Si O O O O O O Mg Mg O O Mg Mg Si Si O O O O O O Mg Mg O O Mg Mg Si Si O O O O O O Mg Mg O O Mg Mg Si Si O O O O O O Mg Mg O O Mg Mg Si Si O O O O O O Mg Mg O O Mg Mg Si Si O O O O O O Mg Mg O O Mg Mg Si Si O O O O O O Mg Mg O O Mg Mg Si Si O O O O O O Mg Mg O O Mg Mg Si Si O O O O O O Mg Mg O O Mg Mg Si Si O O O O O O Mg Mg O O Mg Mg Si Si O O O O O O Mg K Cl K Cl K Cl K Cl K Cl K Cl K Cl K Cl K Cl K Cl K Cl K Cl K Cl K Cl K Cl K Cl K Cl K Cl K Cl K Cl K Cl K Cl K Cl K Cl K Cl K Cl K Cl K Cl K Cl K Cl", "substrate_atoms": 196, "positions_from_the_learned_potential_A": [[2.09, 5.65, 6.79], [1.82, 7.7, 6.95], [1.06, 3.77, 6.64], [4.85, 7.46, 8.36], [2.24, 2.26, 8.04], [2.21, 9.01, 7.9], [0.25, 4.17, 7.97], [0.85, 5.67, 8.27], [1.59, 0.41, 7.75], [3.81, 9.07, 8.03], [3.36, 4.26, 7.9], [0.95, 3.33, 9.21], [1.42, 8.57, 9.33], [0.12, 0.09, 9.28], [2.31, 5.0, 9.56], [3.62, 6.71, 9.75], [3.43, 1.7, 9.65], [0.03, 2.77, 10.98], [2.36, 7.91, 10.97], [2.75, 0.95, 10.95], [4.37, 5.99, 11.0], [3.67, 4.49, 10.99], [3.48, 9.59, 10.96], [1.13, 0.96, 10.93], [1.24, 5.96, 11.02], [3.43, 1.65, 12.28], [3.68, 6.71, 12.28], [2.37, 5.06, 12.47], [0.0, 0.0, 12.47], [1.31, 8.46, 12.66], [1.06, 3.4, 12.66], [4.7, 7.32, 13.95], [2.41, 2.26, 13.95], [2.02, 9.16, 13.95], [0.35, 4.11, 13.95], [1.05, 5.61, 13.95], [1.32, 0.55, 13.95], [3.64, 9.19, 13.95], [3.47, 4.13, 13.95], [1.06, 3.4, 15.25], [1.31, 8.46, 15.25], [0.0, 0.0, 15.44], [2.37, 5.06, 15.44], [3.68, 6.71, 15.63], [3.43, 1.65, 15.63], [0.04, 2.8, 16.92], [2.33, 7.85, 16.92], [2.72, 0.95, 16.92], [4.39, 6.01, 16.92], [3.69, 4.51, 16.92], [3.42, 9.57, 16.92], [1.1, 0.93, 16.92], [1.27, 5.98, 16.92], [3.43, 1.65, 18.22], [3.68, 6.71, 18.22], [2.37, 5.06, 18.41], [0.0, 0.0, 18.41], [1.31, 8.46, 18.6], [1.06, 3.4, 18.6], [4.7, 7.32, 19.9], [2.41, 2.26, 19.9], [2.02, 9.16, 19.9], [0.35, 4.11, 19.9], [1.05, 5.61, 19.9], [1.32, 0.55, 19.9], [3.64, 9.19, 19.9], [3.47, 4.13, 19.9], [1.06, 3.4, 21.19], [1.31, 8.46, 21.19], [0.0, 0.0, 21.38], [2.37, 5.06, 21.38], [3.68, 6.71, 21.57], [3.43, 1.65, 21.57], [0.04, 2.82, 22.88], [2.35, 7.87, 22.84], [2.74, 0.94, 22.88], [4.38, 5.98, 22.86], [3.66, 4.5, 22.85], [3.45, 9.58, 22.87], [1.12, 0.97, 22.89], [1.25, 5.98, 22.9], [3.44, 1.67, 24.16], [3.67, 6.67, 24.17], [2.34, 5.06, 24.43], [0.03, 0.06, 24.46], [1.34, 8.51, 24.44], [0.94, 3.58, 24.58], [4.89, 7.34, 25.65], [2.22, 2.33, 25.7], [2.12, 9.12, 25.78], [0.28, 4.09, 26.02], [0.85, 5.65, 26.19], [1.52, 0.51, 25.85], [3.72, 9.03, 25.78], [3.38, 4.0, 25.77], [0.86, 3.1, 27.12], [1.51, 8.2, 26.96], [1.77, 6.5, 27.74], [6.82, 5.65, 6.79], [6.56, 7.7, 6.95], [5.8, 3.77, 6.64], [0.11, 7.46, 8.36], [6.98, 2.26, 8.04], [6.95, 9.01, 7.9], [4.99, 4.17, 7.97], [5.59, 5.67, 8.27], [6.33, 0.41, 7.75], [8.55, 9.07, 8.03], [8.1, 4.26, 7.9], [5.69, 3.33, 9.21], [6.16, 8.57, 9.33], [4.86, 0.09, 9.28], [7.05, 5.0, 9.56], [8.36, 6.71, 9.75], [8.16, 1.7, 9.65], [4.77, 2.77, 10.98], [7.1, 7.91, 10.97], [7.49, 0.95, 10.95], [9.11, 5.99, 11.0], [8.41, 4.49, 10.99], [8.22, 9.59, 10.96], [5.87, 0.96, 10.93], [5.98, 5.96, 11.02], [8.17, 1.65, 12.28], [8.42, 6.71, 12.28], [7.11, 5.06, 12.47], [4.74, 0.0, 12.47], [6.05, 8.46, 12.66], [5.8, 3.4, 12.66], [9.44, 7.32, 13.95], [7.15, 2.26, 13.95], [6.76, 9.16, 13.95], [5.09, 4.11, 13.95], [5.79, 5.61, 13.95], [6.06, 0.55, 13.95], [8.38, 9.19, 13.95], [8.21, 4.13, 13.95], [5.8, 3.4, 15.25], [6.05, 8.46, 15.25], [4.74, 0.0, 15.44], [7.11, 5.06, 15.44], [8.42, 6.71, 15.63], [8.17, 1.65, 15.63], [4.78, 2.8, 16.92], [7.07, 7.85, 16.92], [7.46, 0.95, 16.92], [9.13, 6.01, 16.92], [8.43, 4.51, 16.92], [8.16, 9.57, 16.92], [5.84, 0.93, 16.92], [6.01, 5.98, 16.92], [8.17, 1.65, 18.22], [8.42, 6.71, 18.22], [7.11, 5.06, 18.41], [4.74, 0.0, 18.41], [6.05, 8.46, 18.6], [5.8, 3.4, 18.6], [9.44, 7.32, 19.9], [7.15, 2.26, 19.9], [6.76, 9.16, 19.9], [5.09, 4.11, 19.9], [5.79, 5.61, 19.9], [6.06, 0.55, 19.9], [8.38, 9.19, 19.9], [8.21, 4.13, 19.9], [5.8, 3.4, 21.19], [6.05, 8.46, 21.19], [4.74, 0.0, 21.38], [7.11, 5.06, 21.38], [8.42, 6.71, 21.57], [8.17, 1.65, 21.57], [4.76, 2.78, 22.83], [7.08, 7.88, 22.87], [7.48, 0.94, 22.87], [9.12, 5.98, 22.85], [8.4, 4.5, 22.85], [8.2, 9.58, 22.88], [5.86, 0.93, 22.89], [5.99, 5.98, 22.87], [8.19, 1.68, 24.16], [8.4, 6.67, 24.15], [7.08, 5.05, 24.37], [4.8, 0.02, 24.48], [6.11, 8.49, 24.5], [5.77, 3.41, 24.46], [0.04, 7.45, 25.58], [6.97, 2.24, 25.64], [6.84, 9.08, 25.9], [4.96, 4.01, 25.78], [5.68, 5.51, 25.88], [6.22, 0.48, 25.94], [8.45, 9.11, 25.84], [8.11, 4.13, 25.96], [5.7, 3.22, 27.0], [6.27, 8.07, 27.03], [6.85, 4.79, 27.34], [8.24, 3.86, 45.18], [9.18, 0.83, 45.2], [9.19, 0.81, 42.07], [8.23, 3.86, 42.07], [8.23, 3.86, 38.93], [9.18, 0.82, 38.93], [9.18, 0.82, 35.8], [8.23, 3.86, 35.8], [8.16, 3.89, 32.75], [9.19, 0.9, 32.74], [0.12, 0.22, 28.18], [7.45, 4.62, 29.55], [0.65, 7.9, 45.18], [1.6, 4.87, 45.2], [1.61, 4.86, 42.07], [0.65, 7.91, 42.07], [0.65, 7.9, 38.93], [1.6, 4.87, 38.93], [1.6, 4.87, 35.8], [0.65, 7.9, 35.8], [0.69, 7.93, 32.62], [1.59, 4.71, 32.61], [0.94, 3.74, 29.71], [0.5, 6.91, 29.65], [4.44, 5.88, 45.18], [5.39, 2.85, 45.2], [5.4, 2.84, 42.07], [4.44, 5.88, 42.07], [4.44, 5.88, 38.93], [5.39, 2.84, 38.93], [5.39, 2.84, 35.8], [4.44, 5.88, 35.8], [4.38, 5.9, 32.7], [5.31, 2.94, 32.65], [5.03, 2.83, 29.56], [3.91, 6.04, 28.64], [6.34, 9.93, 45.18], [7.29, 6.89, 45.2], [7.3, 6.88, 42.07], [6.34, 9.93, 42.07], [6.34, 9.92, 38.93], [7.29, 6.89, 38.93], [7.29, 6.89, 35.8], [6.34, 9.92, 35.8], [6.36, 10.06, 32.69], [7.24, 6.97, 32.64], [7.0, 7.61, 29.61], [6.89, 0.46, 29.65], [2.55, 1.83, 45.18], [3.5, 8.92, 45.2], [3.51, 8.91, 42.07], [2.54, 1.84, 42.07], [2.55, 1.83, 38.93], [3.5, 8.91, 38.93], [3.5, 8.91, 35.8], [2.55, 1.83, 35.8], [2.58, 1.65, 32.75], [3.59, 8.82, 32.66], [4.36, 9.43, 28.35], [2.53, 1.25, 29.68]], "relaxed_positions_A": [[2.09, 5.65, 6.79], [1.82, 7.7, 6.95], [1.06, 3.77, 6.64], [4.85, 7.46, 8.36], [2.24, 2.26, 8.04], [2.21, 9.01, 7.9], [0.25, 4.17, 7.97], [0.85, 5.67, 8.27], [1.59, 0.41, 7.75], [3.81, 9.07, 8.03], [3.36, 4.26, 7.9], [0.95, 3.33, 9.21], [1.42, 8.57, 9.33], [0.12, 0.09, 9.28], [2.31, 5.0, 9.56], [3.62, 6.71, 9.75], [3.43, 1.7, 9.65], [0.03, 2.77, 10.98], [2.36, 7.91, 10.97], [2.75, 0.95, 10.95], [4.37, 5.99, 11.0], [3.67, 4.49, 10.99], [3.48, 9.59, 10.96], [1.13, 0.96, 10.93], [1.24, 5.96, 11.02], [3.43, 1.65, 12.28], [3.68, 6.71, 12.28], [2.37, 5.06, 12.47], [0.0, 0.0, 12.47], [1.31, 8.46, 12.66], [1.06, 3.4, 12.66], [4.7, 7.32, 13.95], [2.41, 2.26, 13.95], [2.02, 9.16, 13.95], [0.35, 4.11, 13.95], [1.05, 5.61, 13.95], [1.32, 0.55, 13.95], [3.64, 9.19, 13.95], [3.47, 4.13, 13.95], [1.06, 3.4, 15.25], [1.31, 8.46, 15.25], [0.0, 0.0, 15.44], [2.37, 5.06, 15.44], [3.68, 6.71, 15.63], [3.43, 1.65, 15.63], [0.04, 2.8, 16.92], [2.33, 7.85, 16.92], [2.72, 0.95, 16.92], [4.39, 6.01, 16.92], [3.69, 4.51, 16.92], [3.42, 9.57, 16.92], [1.1, 0.93, 16.92], [1.27, 5.98, 16.92], [3.43, 1.65, 18.22], [3.68, 6.71, 18.22], [2.37, 5.06, 18.41], [0.0, 0.0, 18.41], [1.31, 8.46, 18.6], [1.06, 3.4, 18.6], [4.7, 7.32, 19.9], [2.41, 2.26, 19.9], [2.02, 9.16, 19.9], [0.35, 4.11, 19.9], [1.05, 5.61, 19.9], [1.32, 0.55, 19.9], [3.64, 9.19, 19.9], [3.47, 4.13, 19.9], [1.06, 3.4, 21.19], [1.31, 8.46, 21.19], [0.0, 0.0, 21.38], [2.37, 5.06, 21.38], [3.68, 6.71, 21.57], [3.43, 1.65, 21.57], [0.04, 2.82, 22.87], [2.35, 7.87, 22.83], [2.74, 0.95, 22.88], [4.37, 5.98, 22.86], [3.66, 4.5, 22.86], [3.45, 9.58, 22.88], [1.12, 0.97, 22.9], [1.25, 5.98, 22.91], [3.45, 1.68, 24.16], [3.67, 6.68, 24.17], [2.34, 5.06, 24.43], [0.03, 0.06, 24.46], [1.34, 8.51, 24.45], [0.95, 3.58, 24.59], [4.89, 7.34, 25.64], [2.23, 2.33, 25.7], [2.12, 9.12, 25.78], [0.28, 4.09, 26.02], [0.85, 5.65, 26.19], [1.52, 0.51, 25.86], [3.72, 9.03, 25.79], [3.38, 4.01, 25.79], [0.85, 3.1, 27.13], [1.52, 8.2, 26.97], [1.8, 6.49, 27.74], [6.82, 5.65, 6.79], [6.56, 7.7, 6.95], [5.8, 3.77, 6.64], [0.11, 7.46, 8.36], [6.98, 2.26, 8.04], [6.95, 9.01, 7.9], [4.99, 4.17, 7.97], [5.59, 5.67, 8.27], [6.33, 0.41, 7.75], [8.55, 9.07, 8.03], [8.1, 4.26, 7.9], [5.69, 3.33, 9.21], [6.16, 8.57, 9.33], [4.86, 0.09, 9.28], [7.05, 5.0, 9.56], [8.36, 6.71, 9.75], [8.16, 1.7, 9.65], [4.77, 2.77, 10.98], [7.1, 7.91, 10.97], [7.49, 0.95, 10.95], [9.11, 5.99, 11.0], [8.41, 4.49, 10.99], [8.22, 9.59, 10.96], [5.87, 0.96, 10.93], [5.98, 5.96, 11.02], [8.17, 1.65, 12.28], [8.42, 6.71, 12.28], [7.11, 5.06, 12.47], [4.74, 0.0, 12.47], [6.05, 8.46, 12.66], [5.8, 3.4, 12.66], [9.44, 7.32, 13.95], [7.15, 2.26, 13.95], [6.76, 9.16, 13.95], [5.09, 4.11, 13.95], [5.79, 5.61, 13.95], [6.06, 0.55, 13.95], [8.38, 9.19, 13.95], [8.21, 4.13, 13.95], [5.8, 3.4, 15.25], [6.05, 8.46, 15.25], [4.74, 0.0, 15.44], [7.11, 5.06, 15.44], [8.42, 6.71, 15.63], [8.17, 1.65, 15.63], [4.78, 2.8, 16.92], [7.07, 7.85, 16.92], [7.46, 0.95, 16.92], [9.13, 6.01, 16.92], [8.43, 4.51, 16.92], [8.16, 9.57, 16.92], [5.84, 0.93, 16.92], [6.01, 5.98, 16.92], [8.17, 1.65, 18.22], [8.42, 6.71, 18.22], [7.11, 5.06, 18.41], [4.74, 0.0, 18.41], [6.05, 8.46, 18.6], [5.8, 3.4, 18.6], [9.44, 7.32, 19.9], [7.15, 2.26, 19.9], [6.76, 9.16, 19.9], [5.09, 4.11, 19.9], [5.79, 5.61, 19.9], [6.06, 0.55, 19.9], [8.38, 9.19, 19.9], [8.21, 4.13, 19.9], [5.8, 3.4, 21.19], [6.05, 8.46, 21.19], [4.74, 0.0, 21.38], [7.11, 5.06, 21.38], [8.42, 6.71, 21.57], [8.17, 1.65, 21.57], [4.76, 2.79, 22.82], [7.08, 7.88, 22.86], [7.48, 0.94, 22.87], [9.12, 5.98, 22.86], [8.39, 4.5, 22.86], [8.2, 9.58, 22.88], [5.86, 0.93, 22.9], [5.99, 5.98, 22.88], [8.19, 1.68, 24.16], [8.4, 6.67, 24.16], [7.08, 5.04, 24.37], [4.8, 0.02, 24.47], [6.12, 8.5, 24.51], [5.76, 3.41, 24.47], [0.04, 7.45, 25.58], [6.97, 2.24, 25.65], [6.84, 9.08, 25.91], [4.96, 4.01, 25.79], [5.68, 5.52, 25.88], [6.21, 0.48, 25.96], [8.46, 9.11, 25.85], [8.12, 4.14, 25.97], [5.7, 3.23, 27.02], [6.28, 8.06, 27.04], [6.85, 4.81, 27.35], [8.23, 3.87, 45.18], [9.17, 0.84, 45.2], [9.18, 0.82, 42.07], [8.22, 3.87, 42.07], [8.22, 3.87, 38.93], [9.17, 0.83, 38.93], [9.17, 0.83, 35.8], [8.22, 3.87, 35.8], [8.15, 3.91, 32.72], [9.19, 0.91, 32.75], [0.11, 0.23, 28.14], [7.43, 4.63, 29.57], [0.64, 7.91, 45.18], [1.59, 4.88, 45.2], [1.6, 4.87, 42.07], [0.64, 7.92, 42.07], [0.64, 7.91, 38.93], [1.59, 4.88, 38.93], [1.59, 4.88, 35.8], [0.64, 7.91, 35.8], [0.69, 7.94, 32.59], [1.59, 4.71, 32.62], [0.91, 3.71, 29.7], [0.49, 6.87, 29.65], [4.43, 5.89, 45.18], [5.38, 2.86, 45.2], [5.39, 2.85, 42.07], [4.43, 5.89, 42.07], [4.43, 5.89, 38.93], [5.38, 2.85, 38.93], [5.38, 2.85, 35.8], [4.43, 5.89, 35.8], [4.37, 5.91, 32.67], [5.31, 2.95, 32.67], [5.01, 2.84, 29.55], [3.93, 6.03, 28.66], [6.33, 9.94, 45.18], [7.28, 6.91, 45.2], [7.29, 6.89, 42.07], [6.33, 9.94, 42.07], [6.33, 9.94, 38.93], [7.28, 6.9, 38.93], [7.28, 6.9, 35.8], [6.33, 9.94, 35.8], [6.35, 10.07, 32.68], [7.24, 6.98, 32.65], [6.99, 7.63, 29.61], [6.91, 0.48, 29.68], [2.54, 1.84, 45.18], [3.49, 8.93, 45.2], [3.5, 8.92, 42.07], [2.53, 1.85, 42.07], [2.54, 1.84, 38.93], [3.49, 8.92, 38.93], [3.49, 8.92, 35.8], [2.54, 1.84, 35.8], [2.57, 1.66, 32.74], [3.58, 8.83, 32.69], [4.41, 9.48, 28.31], [2.53, 1.23, 29.7]], "largest_force_eV_per_A": 0.079}, "notes_on_the_results": {"warnings": ["Mg₂SiO₄'s bare levels, and so the dipole, are those of its partly filled plane, and may be far from a real surface's. So may the line-up, where the crystals hardly bond.", "The joined cell has rearranged, moving an atom of Mg in Mg₂SiO₄ by 1.6 Å and an atom of K in KCl by 1.6 Å, and another search could end elsewhere."]}, "run_times": ["structure search with the learned potential PET-MAD and D3 (256 atoms): 734 s on 16 vCPUs (AMD EPYC).", "r²SCAN+rVV10 potentials and edges of a bulk crystal in our DFT code, 2 runs (2 to 28 atoms): 7 to 8 s each on 16 vCPUs (AMD EPYC, Intel Xeon).", "HSE06 band edges of a bulk crystal in our DFT code, 2 runs (2 to 28 atoms): 7 to 14 s each on 16 vCPUs (AMD EPYC, Intel Xeon).", "r²SCAN+rVV10 relaxation of a slab in our DFT code, 3 runs (60 to 256 atoms): 61 to 447 s each on 16 vCPUs (AMD EPYC, Intel Xeon).", "r²SCAN+rVV10 single point of a slab in our DFT code, 3 runs (60 to 256 atoms): 26 to 235 s each on 16 vCPUs (AMD EPYC, Intel Xeon)."]}